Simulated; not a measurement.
{"formula": "In8IrO8", "space_group": "Fm-3m", "property": "plasma frequency and Fermi velocity", "method": {"name": "r²SCAN", "program": "The DFT code and BoltzTraP2 26.3.1", "known_error": "In our tests on 28 metals, its plasma frequencies missed the measured ones by 13% in the median and were mostly too high, most of all in the magnets Fe and FeSn, at 1.7 and 2.6 times the measured."}, "notes": ["BoltzTraP2 interpolated the bands from 84 irreducible k-points. The sums over the Fermi surface are at 300 K, without spin–orbit coupling. The plasma frequency is Drude's, unscreened. All electrons are taken to have one mean free path λ, which isn't calculated. Correlations that make electrons heavier are left out.", "These are the figures of the magnetic order that is given, and can change much with that order.", "The remaining notes are on the crystal's structure and ground state.", "Without a U, r²SCAN can turn an insulating oxide or halide with moments into a metal.", "r²SCAN can give a metal moments that are too large, or that the real one lacks, and can choose the wrong order."], "structure": {"cell": {"a": 10.26}, "sites": [["In", "8c", 0.25, 0.25, 0.25], ["In", "24e", 0.2557, 0, 0], ["Ir", "4a", 0, 0, 0], ["O", "32f", 0.3662, 0.3662, 0.3662]], "relaxed_in": "r²SCAN", "starting_structure": "a guess, made by putting other elements into another crystal's structure, and relaxing or resizing it with learned potentials"}, "values": {"plasma_frequency_eV": 0.99, "rms_fermi_velocity_1e5_m_per_s": 1.03, "resistivity_times_mean_free_path_1e-16_ohm_m2": 58.9, "spin_polarisation_of_current_percent": -100}, "ground_state": {"method": "r²SCAN", "program": "dft", "energy_above_hull_meV_per_atom": 47, "magnetic_order": "ferromagnetic", "kind_of_order_is_decided_in_this_method": false}, "notes_on_the_results": {"notes": ["The mean plasma frequency is 0.01 eV for the majority spin and 0.99 eV for the minority spin, which add in squares. In these sums the two spins have 0.00 and 0.56 states per eV and atom. With one relaxation time, the current's spin polarisation is 100%, in favour of the minority spin.", "The remaining notes are on the crystal's structure and ground state.", "The ground state's Fermi level lies less than 0.1 eV below a gap of about 1.0 eV, with 1 hole between them for every 17 atoms."]}, "run_times": {"this_property": ["r²SCAN single point with band energies, 5 runs (17 atoms, 7×7×7 k-mesh, spin-polarised): from 10 s (bands at 20 k-points) to 43 s (bands at 320 k-points) on 16 vCPUs (AMD EPYC), summing to 2.0 min.", "BoltzTraP2, band interpolation and Boltzmann transport, 3 runs (17 atoms, 6 bands): from 3 s (20 irreducible k-points) to 3 s (84 irreducible k-points) on 4 vCPUs (Intel Xeon), summing to 9 s.", "Together these used 33 vCPU-minutes."]}}